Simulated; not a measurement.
{"formula": "Y2NiAl7", "space_group": "I4_1md", "property": "Bader charges", "method": {"name": "r²SCAN, with Bader's analysis of the density", "program": "our DFT code", "known_error": "In our tests on over 100 crystals, our DFT code's and VASP's mean charges of an element differed by 0.01 e in the median, and by about 0.3 e at most, in perchlorates, where our DFT code's match a calculation with all the electrons."}, "notes": ["Sites are numbered by element in the order of the structure's list, and are given only where an element's atoms differ by 0.05 e or more.", "A Bader charge is not an oxidation state: in a salt it's usually smaller, and in an alloy it also counts how the atoms share the space.", "Our own script averages the atoms' charges, and gives any maximum of the density on a bond between two like atoms of a non-metal or metalloid to those atoms.", "Electrons between the atoms, as in an electride, count as an atom's unless the density has a maximum there."], "values": {"mean_charges_e": {"Y": 1.6, "Ni": -3.15, "Al": 0.09}, "charges_of_unlike_sites_e": {"Al1": -1.07, "Al2": -0.89, "Al3": -0.19, "Al4": 0.69}, "mean_basin_volumes_Å3": {"Y": 16.8, "Ni": 28.5, "Al": 17.3}, "electrons_outside_the_atoms_per_formula_unit": 0.67}, "structure": {"cell": {"a": 5.87, "c": 21.658}, "sites": [["Y", "4a", 0, 0, 0], ["Y", "4a", 0, 0, 0.4973], ["Ni", "4a", 0, 0, 0.6856], ["Al", "4a", 0, 0, 0.1909], ["Al", "4a", 0, 0, 0.3044], ["Al", "4a", 0, 0, 0.7919], ["Al", "16c", 0.2322, 0.2551, 0.8755]], "relaxed_in": "r²SCAN", "starting_structure": "a guess, made by putting other elements into another crystal's structure, and relaxing or resizing it with learned potentials"}, "ground_state": {"method": "r²SCAN", "program": "our DFT code", "energy_above_hull_meV_per_atom": 76, "magnetic_order": "none"}, "notes_on_the_results": {"notes": ["The density has maxima away from the nuclei, whose 0.67 electrons per formula unit belong to no atom."]}, "run_times": {"this_property": ["Our DFT code, r²SCAN single point with Bader charges (20 atoms, 243 k-points): 38 s on 16 vCPUs (Intel Xeon)."]}}